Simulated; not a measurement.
{"series": "Local modes of Be_Al–H_i(0) across hosts", "what_changes": "the host", "about": "These values are gathered from the members' own records, and the series may have further members that aren't given here. A pair of members is compared in the methods that have both. The methods disagree on it if two put it in opposite orders, each by more than any stated margin, and it's otherwise too close to tell if one is within that margin. Signs are counted likewise. A percentage is null where the mean size is within the margin. Agreement between methods doesn't show that they're right.", "quantities": [{"quantity": "the harmonic wavenumber of the highest local vibrational mode of the defect's light atoms and their neighbours, in cm⁻¹", "methods_and_checks": ["Plane-wave PAW DFT in VASP, by finite displacements, in cells of 64 to 224 sites. Each method relaxes the defect itself, on one fixed lattice. A mode counts as local only outside the host's phonon bands, so a defect with none may still vibrate faster than one whose mode lies in a gap between them. Another method's value is for the mode that is highest in r²SCAN, though it may not be that method's own highest. It's r²SCAN's value times their ratio, which may be from a smaller cell or fewer k-points. A small v is a vacancy. For modes of H, r²SCAN passed a check against 43 measured lines, mostly stretches, in Si, Ge, III–V and II–VI compounds and oxides. Taking the anharmonic fundamental where one is given, it was 3.3% off on average and 12% at worst, and its changes between defects in one host were 15% off, with the right sign in all 61 that were over 3%. Ten of those stretches have only a harmonic value, which was 5% too high on average. With the same anharmonic shifts, HSE06 was about 4% off (mostly too high), PBEsol 6% (mostly too low) and RPBE 3%."], "members": [{"member": "wurtzite AlN", "note": "In r²SCAN it lies 294% above the host's phonon bands. The light atom with the largest share is H (94%), which is nearest to N at 1.01 Å.", "r²SCAN": 3535.0, "HSE06": 3582.0, "PBEsol": 3389.0, "RPBE": 3457.0}, {"member": "zinc-blende AlAs", "note": "In r²SCAN it lies 423% above the host's phonon bands. The light atom with the largest share is H (99%), which is nearest to As at 1.53 Å and Be at 1.78 Å.", "r²SCAN": 2113.0, "HSE06": 2145.0, "PBEsol": 1959.0, "RPBE": 2009.0}], "agreement": {"margin": 10.0, "all methods": {"on_each_member's_sign": {"agree": 2, "disagree": 0}, "on_each_pair's_order": {"agree": 1, "disagree": 0}}, "HSE06 against r²SCAN": {"on_each_member's_sign": {"agree": 2, "disagree": 0}, "on_each_pair's_order": {"agree": 1, "disagree": 0}, "mean_difference": 39.5, "mean_absolute_difference_as_percent_of_the_mean_size": 1.4, "mean_absolute_difference_in_changes_between_members_as_percent_of_their_mean_size": 1.1}, "PBEsol against r²SCAN": {"on_each_member's_sign": {"agree": 2, "disagree": 0}, "on_each_pair's_order": {"agree": 1, "disagree": 0}, "mean_difference": -150.0, "mean_absolute_difference_as_percent_of_the_mean_size": 5.3, "mean_absolute_difference_in_changes_between_members_as_percent_of_their_mean_size": 0.6}, "RPBE against r²SCAN": {"on_each_member's_sign": {"agree": 2, "disagree": 0}, "on_each_pair's_order": {"agree": 1, "disagree": 0}, "mean_difference": -91.0, "mean_absolute_difference_as_percent_of_the_mean_size": 3.2, "mean_absolute_difference_in_changes_between_members_as_percent_of_their_mean_size": 1.8}}}]}